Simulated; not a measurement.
{"formula": "LaPt2Al4Si", "space_group": "P4/nmm", "property": "plasma frequency and Fermi velocity", "method": {"name": "r²SCAN", "program": "The DFT code and BoltzTraP2 26.3.1", "known_error": "In our tests on 28 metals, its plasma frequencies missed the measured ones by 13% in the median and were mostly too high, most of all in the magnets Fe and FeSn, at 1.7 and 2.6 times the measured."}, "notes": ["BoltzTraP2 interpolated the bands from 1152 irreducible k-points. The sums over the Fermi surface are at 300 K, without spin–orbit coupling. The plasma frequency is Drude's, unscreened. All electrons are taken to have one mean free path λ, which isn't calculated. Correlations that make electrons heavier are left out."], "values": {"plasma_frequency_eV": 4.63, "rms_fermi_velocity_1e5_m_per_s": 6.51, "resistivity_times_mean_free_path_1e-16_ohm_m2": 15.6, "lowest_plasma_frequency_eV": 3.25, "highest_plasma_frequency_eV": 5.18, "resistivity_times_mean_free_path_along_best_axis_1e-16_ohm_m2": 12.6, "resistivity_times_mean_free_path_along_worst_axis_1e-16_ohm_m2": 30.6}, "structure": {"origin_choice": 2, "cell": {"a": 5.99, "c": 8.272}, "sites": [["La", "2a", 0.75, 0.25, 0], ["Pt", "2b", 0.75, 0.25, 0.5], ["Pt", "2c", 0.25, 0.25, 0.1461], ["Al", "8j", 0.0078, 0.0078, 0.3287], ["Si", "2c", 0.25, 0.25, 0.8548]], "relaxed_in": "r²SCAN", "starting_structure": "a guess, made by putting other elements into another crystal's structure, and relaxing or resizing it with learned potentials"}, "ground_state": {"method": "r²SCAN", "program": "dft", "energy_above_hull_meV_per_atom": 0, "magnetic_order": "none"}, "notes_on_the_results": {"notes": ["The plasma frequency is 5.18 eV in the ab plane and 3.25 along c, with a root mean square of 4.63. On their own k-mesh, these sums have 0.36 states per eV and atom at the Fermi level.", "The resistivity times λ is 12.6 × 10⁻¹⁶ Ω m² in the ab plane and 30.6 along c, with a harmonic mean of 15.6."]}, "run_times": {"this_property": ["r²SCAN single point with band energies, 9 runs (16 atoms, 150 k-points): from 9 s (bands at 39 k-points) to 48 s (bands at 1,152 k-points) on 16 vCPUs (AMD EPYC), summing to 3.4 min.", "BoltzTraP2, band interpolation and Boltzmann transport, 5 runs (16 atoms, 8 bands): from 4 s (39 irreducible k-points) to 15 s (1,152 irreducible k-points) on 4 vCPUs (AMD EPYC), summing to 39 s.", "Together these used 56 vCPU-minutes."]}}